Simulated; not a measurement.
{"formula": "Sr3BiAlO6", "space_group": "P2_1/c", "property": "phonon spectrum", "method": {"name": "harmonic phonons by finite displacements in r²SCAN", "program": "The DFT code for the forces and phonopy 4.13 for the interpolation, with our own scripts for the force constants and sums", "known_error": "In our tests of r²SCAN on insulators without moments, the highest optical frequency at Γ, without any longitudinal shift, was typically 1.3% from the measured one (91 crystals) and the entropy at 298 K 1.2% (62), with nine in ten within about 6 and 4%, but one soft polar mode was 30% too low."}, "notes": ["The force constants are from frozen waves at 8 distinct wavevectors, on a superlattice that is at least 10 Å across.", "The LO–TO splitting is from Born charges and ε∞ found by perturbation theory with r²SCAN.", "The sums over the modes are given whether or not the crystal survives to each temperature, and leave out anharmonicity and thermal expansion.", "An instability between the calculated wavevectors could be missed, as could a weak one to a uniform strain.", "The Debye temperature is that of a Debye spectrum with the same mean frequency, and can lie far from the usual one, which rests on the sound waves.", "The dispersion's lines are in the reciprocal axes of the conventional cell, and run from Γ up to the wave that doubles the primitive cell. A point with * is interpolated, which is least sure for the lowest branches, and can make a real mode imaginary. At ζ = 0 the longitudinal modes have their shift for that direction. Only the lowest and the highest modes are listed, and … stands for the rest.", "Wavevectors q are in the reciprocal axes of the conventional cell.", "The vibrations are calculated without spin–orbit coupling, which can shift them with such heavy atoms.", "The remaining notes are on the crystal's structure and ground state.", "With spin–orbit coupling a gap in r²SCAN is usually too narrow, so it needn't be nearer the real one than the gap without."], "caution": "The crystal's structure or ground state is in some doubt; see the notes after the results.", "values": {"has_imaginary_modes": false, "highest_frequency_cm-1": 772, "optical_frequencies_at_gamma_cm-1": [32, 37, 44, 45, 54, 60, 65, 74, 74, 75, 80, 81, 86, 91, 96, 114, 114, 115, 115, 123, 126, 129, 129, 130, 131, 131, 134, 135, 139, 140, 142, 147, 155, 164, 165, 165, 165, 166, 166, 166, 167, 167, 170, 180, 184, 196, 200, 200, 201, 209, 210, 210, 210, 211, 216, 220, 224, 227, 229, 230, 237, 239, 239, 251, 264, 266, 268, 268, 270, 271, 271, 272, 274, 278, 279, 280, 282, 283, 286, 295, 303, 315, 315, 320, 325, 328, 339, 383, 384, 384, 392, 396, 396, 398, 398, 399, 399, 426, 438, 438, 444, 446, 448, 448, 450, 454, 454, 492, 503, 531, 532, 533, 534, 535, 546, 546, 567, 567, 593, 602, 623, 625, 644, 667, 667, 690, 690, 769, 770], "frequencies_at_zone_boundary_cm-1": {"q = (0, 1/2, 0)": [18, 18, 21, 21, 32, 32, 55, 55, 58, 58, 78, 78, 78, 78, 83, 83, 97, 97, 114, 114, 115, 115, 126, 126, 129, 129, 130, 130, 132, 132, 135, 135, 140, 140, 154, 154, 165, 165, 165, 165, 166, 166, 167, 167, 168, 168, 182, 182, 198, 198, 200, 200, 210, 210, 210, 210, 214, 214, 222, 222, 230, 230, 238, 238, 241, 241, 262, 262, 267, 267, 268, 268, 271, 271, 274, 274, 279, 279, 281, 281, 285, 285, 306, 306, 319, 319, 325, 325, 344, 344, 384, 384, 390, 390, 396, 396, 398, 398, 399, 399, 438, 438, 444, 444, 448, 448, 449, 449, 454, 454, 504, 504, 532, 532, 534, 534, 546, 546, 567, 567, 594, 594, 624, 624, 645, 645, 667, 667, 690, 690, 770, 770], "q = (0, 0, 1/2)": [59, 59, 68, 68, 70, 70, 76, 76, 79, 79, 88, 88, 101, 101, 105, 105, 111, 111, 112, 112, 116, 116, 126, 126, 126, 126, 127, 127, 139, 139, 143, 143, 153, 153, 156, 156, 156, 156, 158, 158, 164, 164, 166, 166, 176, 176, 179, 179, 192, 192, 200, 200, 206, 206, 212, 212, 214, 214, 226, 226, 244, 244, 252, 252, 262, 262, 264, 264, 266, 266, 268, 268, 285, 285, 290, 290, 303, 303, 314, 314, 322, 322, 332, 332, 347, 347, 348, 348, 364, 364, 364, 364, 386, 386, 393, 393, 404, 404, 406, 406, 448, 448, 458, 458, 476, 476, 476, 476, 512, 512, 518, 518, 536, 536, 543, 543, 553, 553, 577, 577, 585, 585, 585, 585, 586, 586, 588, 588, 765, 765, 765, 765], "q = (0, 1/2, 1/2)": [59, 59, 68, 68, 70, 70, 77, 77, 79, 79, 88, 88, 101, 101, 107, 107, 107, 107, 112, 112, 121, 121, 123, 123, 126, 126, 127, 127, 139, 139, 143, 143, 154, 154, 155, 155, 156, 156, 157, 157, 165, 165, 165, 165, 176, 176, 178, 178, 192, 192, 199, 199, 207, 207, 212, 212, 214, 214, 226, 226, 247, 247, 249, 249, 263, 263, 264, 264, 266, 266, 267, 267, 286, 286, 289, 289, 304, 304, 314, 314, 323, 323, 331, 331, 348, 348, 348, 348, 364, 364, 364, 364, 386, 386, 393, 393, 404, 404, 406, 406, 448, 448, 458, 458, 476, 476, 476, 476, 512, 512, 518, 518, 539, 539, 539, 539, 554, 554, 577, 577, 585, 585, 585, 585, 587, 587, 588, 588, 765, 765, 765, 765], "q = (1/2, 0, 0)": [61, 62, 68, 68, 71, 71, 71, 71, 75, 76, 77, 78, 112, 112, 112, 112, 113, 115, 115, 116, 120, 123, 127, 129, 140, 140, 140, 141, 146, 147, 147, 147, 148, 148, 149, 151, 157, 160, 163, 164, 166, 166, 167, 171, 187, 187, 191, 192, 197, 199, 200, 201, 208, 208, 208, 212, 214, 214, 217, 218, 241, 242, 243, 243, 269, 269, 272, 272, 278, 281, 284, 284, 292, 293, 304, 305, 337, 338, 348, 349, 354, 354, 355, 356, 357, 357, 358, 363, 400, 400, 402, 403, 405, 405, 407, 407, 431, 431, 433, 433, 446, 448, 454, 454, 457, 463, 464, 467, 509, 512, 514, 515, 527, 535, 535, 536, 560, 560, 574, 575, 606, 606, 614, 614, 649, 649, 677, 677, 687, 687, 703, 703], "q = (1/2, 1/2, 0)": [62, 62, 68, 68, 71, 71, 71, 71, 75, 75, 77, 77, 112, 112, 112, 112, 114, 114, 116, 116, 122, 122, 127, 127, 139, 139, 141, 141, 147, 147, 147, 147, 149, 149, 150, 150, 159, 159, 162, 162, 166, 166, 169, 169, 187, 187, 190, 190, 199, 199, 201, 201, 208, 208, 210, 210, 214, 214, 217, 217, 241, 241, 243, 243, 269, 269, 272, 272, 279, 279, 284, 284, 292, 292, 304, 304, 338, 338, 348, 348, 355, 355, 355, 355, 356, 356, 361, 361, 400, 400, 402, 402, 405, 405, 407, 407, 431, 431, 433, 433, 448, 448, 454, 454, 459, 459, 466, 466, 511, 511, 513, 513, 531, 531, 536, 536, 560, 560, 574, 574, 606, 606, 614, 614, 649, 649, 677, 677, 687, 687, 703, 703], "q = (1/2, 0, 1/2)": [66, 66, 70, 70, 73, 73, 73, 73, 79, 79, 87, 87, 102, 102, 104, 104, 111, 111, 115, 115, 118, 118, 125, 125, 127, 127, 132, 132, 137, 137, 144, 144, 152, 152, 154, 154, 155, 155, 159, 159, 168, 168, 171, 171, 173, 173, 176, 176, 197, 197, 198, 198, 203, 203, 216, 216, 217, 217, 229, 229, 247, 247, 254, 254, 257, 257, 258, 258, 267, 267, 269, 269, 280, 280, 295, 295, 304, 304, 309, 309, 321, 321, 328, 328, 351, 351, 353, 353, 363, 363, 363, 363, 401, 401, 404, 404, 430, 430, 433, 433, 447, 447, 451, 451, 476, 476, 477, 477, 502, 502, 510, 510, 532, 532, 543, 543, 552, 552, 564, 564, 583, 583, 585, 585, 589, 589, 589, 589, 764, 764, 764, 764], "q = (1/2, 1/2, 1/2)": [66, 66, 70, 70, 72, 72, 74, 74, 78, 78, 87, 87, 102, 102, 105, 105, 107, 107, 118, 118, 120, 120, 122, 122, 127, 127, 132, 132, 138, 138, 143, 143, 153, 153, 154, 154, 156, 156, 158, 158, 168, 168, 172, 172, 174, 174, 175, 175, 197, 197, 199, 199, 203, 203, 216, 216, 217, 217, 229, 229, 248, 248, 254, 254, 256, 256, 257, 257, 268, 268, 268, 268, 282, 282, 292, 292, 306, 306, 308, 308, 322, 322, 328, 328, 352, 352, 353, 353, 363, 363, 363, 363, 401, 401, 404, 404, 430, 430, 433, 433, 448, 448, 451, 451, 477, 477, 477, 477, 503, 503, 510, 510, 534, 534, 541, 541, 552, 552, 564, 564, 584, 584, 584, 584, 589, 589, 589, 589, 764, 764, 764, 764]}, "dispersion_cm-1": {"(ζ, 0, 0)": {"ζ = 0": [0, 0, 0, 32, 37, 44, 45, 54, 60, 65, 74, 74, 75, 80, 81, 86, 91, "…", 690, 690, 697, 769, 770], "ζ = 1/4*": [49, 51, 58, 64, 64, 68, 73, 73, 74, 77, 81, 86, 88, 94, 104, "…", 684, 707, 707, 761, 761], "ζ = 1/2": [61, 62, 68, 68, 71, 71, 71, 71, 75, 76, 77, 78, 112, 112, 112, 112, 113, "…", 614, 614, 649, 649, 677, 677, 687, 687, 703, 703]}, "(0, ζ, 0)": {"ζ = 0": [0, 0, 0, 32, 37, 44, 45, 54, 60, 65, 74, 74, 75, 80, 81, 86, 96, "…", 644, 645, 667, 667, 690, 690, 770, 770], "ζ = 1/4*": [9, 11, 16, 27, 31, 45, 48, 50, 60, 63, 75, 75, 79, 79, 81, "…", 645, 645, 667, 667, 690, 690, 770, 770], "ζ = 1/2": [18, 18, 21, 21, 31, 31, 55, 55, 58, 58, 78, 78, 78, 78, 83, 83, 97, 97, 114, 114, 115, 115, 126, 126, 129, 129, 130, 130, 132, 132, "…", 624, 624, 645, 645, 667, 667, 690, 690, 770, 770]}, "(0, 0, ζ)": {"ζ = 0": [0, 0, 0, 32, 37, 44, 45, 54, 60, 65, 74, 74, 75, 80, 81, 86, 91, "…", 673, 690, 715, 769, 770], "ζ = 1/4*": [41, 43, 44, 54, 56, 58, 62, 67, 72, 76, 78, 85, 88, 90, 92, "…", 652, 652, 734, 738, 771, 772], "ζ = 1/2": [59, 59, 68, 68, 70, 70, 76, 76, 79, 79, 88, 88, 101, 101, 105, 105, 111, 111, 112, 112, 116, 116, 125, 125, 126, 126, 127, 127, 139, 139, "…", 585, 585, 586, 586, 588, 588, 765, 765, 765, 765]}}, "density_of_states": {"bin_width_cm-1": 40, "percent_of_modes": [0, 8, 8, 13, 10, 7, 8, 7, 6, 3, 5, 6, 4, 4, 5, 1, 1, 1, 2, 1]}, "mean_frequency_cm-1": 297, "mean_frequency_by_element_cm-1": {"Sr": 149, "Bi": 112, "Al": 430, "O": 380}, "debye_temperature_of_the_mean_frequency_K": 570, "widest_gap_cm-1": 0, "zero_point_energy_meV_per_atom": 55.2, "vibrational_free_energy_meV_per_atom": {"50 K": 55, "100 K": 53, "200 K": 41, "298 K": 20, "600 K": -80, "1000 K": -271}, "vibrational_entropy_J_per_K_mol_atoms": {"50 K": 1.9, "100 K": 6.7, "200 K": 16.1, "298 K": 23.7, "600 K": 39.3, "1000 K": 51.6}, "isochoric_heat_capacity_J_per_K_mol_atoms": {"50 K": 4.1, "100 K": 10.0, "200 K": 17.1, "298 K": 20.5, "600 K": 23.6, "1000 K": 24.4}, "isochoric_specific_heat_at_298_K_J_per_g_K": 0.379, "mean_on_site_force_constant_N_per_m": {"Sr": 131, "Bi": 288, "Al": 328, "O": 160}, "rms_displacement_along_one_axis_at_298_K_Å": {"Sr": 0.077, "Bi": 0.081, "Al": 0.065, "O": 0.089}, "rms_displacement_along_one_axis_at_0_K_Å": {"Sr": 0.038, "Bi": 0.032, "Al": 0.042, "O": 0.059}, "rms_displacement_by_axis_at_298_K_Å": {"Sr": {"a": 0.079, "b": 0.075, "c": 0.079}, "Bi": {"a": 0.08, "b": 0.082, "c": 0.081}, "Al": {"a": 0.058, "b": 0.077, "c": 0.057}, "O": {"a": 0.088, "b": 0.093, "c": 0.089}}}, "structure": {"cell": {"a": 5.231, "b": 23.745, "c": 7.386, "beta": 134.68}, "sites": [["Sr", "4e", 0.2296, 0.1741, 0.2257], ["Sr", "4e", 0.2335, 0.1748, 0.7282], ["Sr", "4e", 0.2569, 0.5589, 0.2618], ["Bi", "4e", 0.2587, 0.5591, 0.7483], ["Al", "4e", 0.2685, 0.7397, 0.2721], ["O", "4e", 0.1585, 0.0628, 0.1522], ["O", "4e", 0.2309, 0.2496, 0.9775], ["O", "4e", 0.2662, 0.6605, 0.2693], ["O", "4e", 0.2687, 0.7497, 0.5223], ["O", "4e", 0.2804, 0.6464, 0.782], ["O", "4e", 0.3229, 0.0519, 0.7415]], "relaxed_in": "r²SCAN", "starting_structure": "a guess, made by putting other elements into another crystal's structure, and relaxing or resizing it with learned potentials"}, "ground_state": {"method": "r²SCAN", "program": "dft", "energy_above_hull_meV_per_atom": 0, "magnetic_order": "none"}, "notes_on_the_results": {"notes": ["The optical frequencies at Γ are without the shift of the longitudinal modes, which takes none above the highest.", "The zone's boundary is listed only where a wave doubles the cell. The softest mode there has 45% of its kinetic energy on Sr, 34% on Bi and 16% on O, and moves the atoms mostly along a.", "The spectrum has no gap wider than 6 cm⁻¹.", "The remaining notes are on the crystal's structure and ground state.", "The ground state's band edges weren't searched for again with spin–orbit coupling, so its gap with that may be too wide.", "Without spin–orbit coupling, a wide gap in r²SCAN of an oxide of Bi is typically within about 10% of the measured edge of absorption."]}, "run_times": {"this_property": ["r²SCAN single point, 299 runs: from 33 s (44 atoms, 72 k-points) to 7.7 min (88 atoms, 36 k-points) on 16 vCPUs, summing to 17 h.", "r²SCAN DFPT permittivity and Born charges with their ground state (44 atoms, 24 k-points, further k-points of its own for the field's response): 5.0 min on 16 vCPUs (Intel Xeon).", "phonopy, phonon spectrum and thermal properties from given force constants (44 atoms): 13 s on 4 vCPUs (AMD EPYC).", "phonopy, phonon density of states from given force constants (44 atoms): 4 s on 4 vCPUs (AMD EPYC).", "phonopy, phonon dispersion from given force constants (44 atoms): 2 s on 4 vCPUs (AMD EPYC).", "Together these used 268 vCPU-hours."]}}